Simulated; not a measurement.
{"formula": "Y3In11", "space_group": "Immm", "property": "plasma frequency and Fermi velocity", "method": {"name": "r²SCAN", "program": "The DFT code and BoltzTraP2 26.3.1", "known_error": "In our tests on 28 metals, its plasma frequencies missed the measured ones by 13% in the median and were mostly too high, most of all in the magnets Fe and FeSn, at 1.7 and 2.6 times the measured."}, "notes": ["BoltzTraP2 interpolated the bands from 6422 irreducible k-points. The sums over the Fermi surface are at 300 K, without spin–orbit coupling. The plasma frequency is Drude's, unscreened. All electrons are taken to have one mean free path λ, which isn't calculated. Correlations that make electrons heavier are left out."], "structure": {"cell": {"a": 4.484, "b": 12.271, "c": 13.168}, "sites": [["Y", "2a", 0, 0, 0], ["Y", "4i", 0, 0, 0.3118], ["In", "2d", 0.5, 0, 0.5], ["In", "4h", 0, 0.1818, 0.5], ["In", "8l", 0, 0.2811, 0.1519], ["In", "8l", 0, 0.3829, 0.3546]], "relaxed_in": "r²SCAN", "starting_structure": "a guess, made by putting other elements into a known structure and scaling its cell"}, "values": {"plasma_frequency_eV": 4.16, "rms_fermi_velocity_1e5_m_per_s": 6.23, "resistivity_times_mean_free_path_1e-16_ohm_m2": 19.3, "lowest_plasma_frequency_eV": 3.86, "highest_plasma_frequency_eV": 4.58, "resistivity_times_mean_free_path_along_best_axis_1e-16_ohm_m2": 16.6, "resistivity_times_mean_free_path_along_worst_axis_1e-16_ohm_m2": 21.3}, "ground_state": {"method": "r²SCAN", "program": "dft", "energy_above_hull_meV_per_atom": 157, "magnetic_order": "none"}, "notes_on_the_results": {"notes": ["The plasma frequency is 4.58 eV along b, 3.99 along c and 3.86 along a, with a root mean square of 4.16. On their own k-mesh, these sums have 0.44 states per eV and atom at the Fermi level.", "The resistivity times λ is 16.6 × 10⁻¹⁶ Ω m² along b, 20.7 along c and 21.3 along a, with a harmonic mean of 19.3."]}, "run_times": {"this_property": ["r²SCAN single point with band energies, 15 runs (14 atoms, 135 k-points): from 9 s (bands at 44 k-points) to 2.8 min (bands at 1,606 k-points) on 16 vCPUs, summing to 16 min.", "BoltzTraP2, band interpolation and Boltzmann transport, 5 runs (14 atoms): from 2 s (6 bands, 44 irreducible k-points) to 25 s (7 bands, 2,106 irreducible k-points) on 4 vCPUs (AMD EPYC), summing to 42 s.", "BoltzTraP2, band interpolation and Boltzmann transport (14 atoms, 7 bands, 6,422 irreducible k-points): 2.1 min on 32 vCPUs (Intel Xeon).", "Together these used 5.4 vCPU-hours."]}}